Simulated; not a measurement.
{"material": "P6₃/mmc PdTe(10-10) on Ia-3 Sc₂O₃(110)", "family": "metals on semiconductors and insulators", "design": {"substrate": "Sc2O3", "film": "PdTe", "fit": 1}, "method": "One abrupt interface between two stoichiometric slabs in vacuum, at 0 K, with the film strained to the substrate. Indices are on the axes of each space group's standard setting. Each crystal was relaxed beforehand in r²SCAN+rVV10 in VASP. The learned potential PET-MAD ranked its faces and endings, and with D3 chose the arrangement, and but for magnetic metals and some other magnets set the film's thinning and inner displacements and each slab's far face, which DFT holds as they are. r²SCAN+rVV10 in our DFT code (PAW, 480 eV, dipole correction) relaxed up to 6 Å on each side of the interface, and the same atoms of each slab alone, for up to three pairs of endings. The values are those of the pair with the highest work of separation less the cost of its two cuts, which is the potential's less what the bare slabs gain in DFT. Band edges are those of the unstrained bulk crystals in HSE06, plus any spin–orbit shift from r²SCAN in VASP, lined up by the atoms' potentials in each slab's middle, and followed to the interface along any field there.", "check_against_measurements": {"summary": "The barriers were compared with published measurements on 249 pairs, whatever face was measured and with a pair's two barriers related by its measured gap, and were 0.45 eV off for electrons and 0.53 for holes (root mean square), with the largest misses on wide gaps. Their differences between two substrates under one metal beat predicting none, though for electrons only narrowly without the gaps of over 5 eV, but those between two metals on one substrate didn't: they were 0.44 eV off against 0.38, though 70% of those measured at 0.2 eV or more had the right sign. The works were compared with those of 62 pairs, mostly from liquid drops on ceramics or glass and then raised by 28% (the median by which the solid metals' calculated surface energies exceed their liquids' measured surface tensions), and were 0.76 J/m² too high on average, most of all on nitrides, SiC and diamond, and their differences were worse than predicting none (1.04 against 0.54 J/m²). The dipole is unchecked. Where two metals' barriers were calculated to differ by 0.65 eV or more, the measured difference was typically a third of that, so a ranking of metals is the calculation's, and may not hold in real contacts. The 25 electron barriers that were calculated at 0.6 eV or less, with 1.5 eV or more for holes, were 0.5 eV too low on average. About a fifth of the library was added after this comparison: most of its magnets, ordered alloys and semimetals, every crystal of over 24 atoms, and those with Pr, Nd or a noble gas. Eleven electron barriers with those metals, seven of them Cr's, were then 0.77 eV off, or 0.43 without Cr on BN, which was 2.2 eV too low. Three more were stopped unfinished.", "properties": {"electron barrier": {"bar": "missed, with an error in a change of substrate of 0.63 eV, against a bar of 0.40 and 1.31 for predicting no change", "least_change_taken_as_resolved": "0.65 eV"}, "hole barrier": {"bar": "missed, with an error in a change of substrate of 0.80 eV, against a bar of 0.40 and 1.71 for predicting no change", "least_change_taken_as_resolved": "0.8 eV"}}, "failed": {"a barrier's change between two metals on one substrate": "an error of 0.44 eV, against a bar of 0.40 and 0.38 for predicting no change", "work of separation": "an error in a change of 1.04 J/m², against a bar of 0.45 and 0.54 for predicting no change"}}, "known_limit": "Against measurements of liquid metals on crystals with a gap, this method's works of separation did worse than predicting no change. They are those of ideal, clean faces, and can be many times the measured ones, above all on diamond, SiC and nitrides.", "warnings": ["Only those faces of Sc₂O₃ that have small cells were tried, so it may have one of lower energy.", "Nothing tests how far the two crystals would react in time, or whether this interface could be grown. Other faces, endings or oxygen contents can give very different values."], "substrate": {"formula": "Sc2O3", "space_group": "Ia-3", "lattice_lengths_A": [9.841, 9.841, 9.841], "face": "(110)", "cells_in_the_ending": 1, "outer_planes_before_relaxing": "ScO₃, Sc₃O₂ at 0.4 Å, O at 0.6 Å, Sc₃O₃ at 2.0 Å", "on_the_relaxed_bare_face": "each element's outermost atom lies at a depth of 0.0 Å for O and 0.3 Å for Sc", "hse06_gap_eV": 5.69, "r2scan_rvv10_gap_without_spin_orbit_coupling_eV": 4.42, "spin_orbit_coupling_included": false, "bare_ionisation_energy_eV": 6.65, "bare_electron_affinity_eV": 0.97}, "film": {"formula": "PdTe", "space_group": "P6_3/mmc", "lattice_lengths_A": [4.17, 4.17, 5.708], "face": "(10-10)", "cells_in_the_ending": 1, "outer_planes_before_relaxing": "Te, Pd₂ at 1.2 Å, Te at 2.4 Å", "on_the_relaxed_bare_face": "each element's outermost atom lies at a depth of 0.0 Å for Te and 1.2 Å for Pd", "note": "The lattice lengths are the unstrained crystal's, and the bare levels the strained film's.", "bare_work_function_eV": 4.97}, "fit": "6 cells of PdTe(10-10) on 2 of Sc₂O₃(110), with [2-42-3] along [001], in 137.0 Å² and 336 atoms; the film is strained by −0.5% and −3.6% in the plane and +3.1% along its normal", "values": {"electron_barrier_eV": 3.13, "hole_barrier_eV": 2.56, "work_of_separation_J_per_m2": 0.46, "shortest_distance_across_A": 2.03, "interface_dipole_eV": 0.87}, "standard_errors": {"work_of_separation_J_per_m2": 0.01, "electron_barrier_eV": 0.11, "hole_barrier_eV": 0.11, "interface_dipole_eV": 0.03, "shortest_distance_across_A": 0.04}, "definitions": {"electron_barrier_eV": "The substrate's conduction edge less the Fermi level.", "hole_barrier_eV": "The Fermi level less the substrate's valence edge.", "work_of_separation_J_per_m2": "The energy to part the interface into two relaxed slabs, with the film still strained.", "shortest_distance_across_A": "The shortest distance between an atom of the substrate and one of the film.", "interface_dipole_eV": "How far joining raises the film's levels against the substrate's, from where a common vacuum level puts them.", "standard_errors": "Rough allowances for tied endings, a field in a slab, charge in r²SCAN's bands or a semimetal's gap on the k-mesh. They aren't statistical, and leave out the method's own error."}, "search": ["the learned potential PET-MAD, with D3's dispersion, relaxed 32 placings of 2 pairs of endings, and has a work of separation of 0.49 J/m² for this one", "Sc₂O₃ ends, before relaxing and in one cell of its face, in ScO₃, Sc₃O₂ at 0.4 Å, O at 0.6 Å, Sc₃O₃ at 2.0 Å", "PdTe ends, before relaxing and in one cell of its face, in Te, Pd₂ at 1.2 Å, Te at 2.4 Å"], "other_endings": ["in the same DFT with Sc₂O₃ ending in Sc₃O₃, ScO₃ at 0.4 Å, ScO₃ at 1.8 Å, Sc₃O₂ at 2.1 Å, which ranks 0.01 J/m² behind: electron barrier 3.34 eV, hole barrier 2.35 eV, dipole +0.81 eV and work of separation 0.45 J/m², with a bare ionisation energy of 6.50 eV for Sc₂O₃ and Te–O nearest across (its joined cell's furthest atom, of Te, moved 0.38 Å)", "another pair of endings ties with the first, in this ranking or in the potential's alone, so its values could have come first"], "bonding": "shortest distance across 2.03 Å (Te–O, the film's atom first); contacts within 1.17 times their covalent radii and 0.7 Å of both atoms' shortest: Te–O 0.7 per nm² at 2.03 Å, Te–Sc 4.4 per nm² at 2.91–3.46 Å", "structure": {"cell_A": [[5.682, 8.035, 0.0], [-11.364, 8.035, 0.0], [0.0, 0.0, 50.4]], "symbols": "Sc O O O Sc Sc O O O Sc O Sc O O Sc Sc O Sc O O Sc O O O Sc Sc O O O Sc O Sc O O Sc Sc O Sc O O Sc O O O Sc Sc O O O Sc O Sc O O Sc Sc O Sc O O Sc O O O Sc Sc O O O Sc O Sc O O Sc Sc O Sc O O Sc O O O Sc Sc O O O Sc O Sc O O Sc Sc O Sc O O Sc O O O Sc Sc O O O Sc O Sc O O Sc Sc O Sc O O Sc O O O Sc Sc O O O Sc O Sc O O Sc Sc O Sc O O Sc O O O Sc Sc O O O Sc O Sc O O Sc Sc O Sc O O Sc O O O Sc Sc O O O Sc O Sc O O Sc Sc O Sc O O Sc O O O Sc Sc O O O Sc O Sc O O Sc Sc O Sc O O Sc O O O Sc Sc O O O Sc O Sc O O Sc Sc O Sc O O Sc O O O Sc Sc O O O Sc O Sc O O Sc Sc O Sc O O Te Pd Pd Te Te Pd Pd Te Te Pd Pd Te Te Pd Pd Te Te Pd Pd Te Te Pd Pd Te Te Pd Pd Te Te Pd Pd Te Te Pd Pd Te Te Pd Pd Te Te Pd Pd Te Te Pd Pd Te Te Pd Pd Te Te Pd Pd Te Te Pd Pd Te Te Pd Pd Te Te Pd Pd Te Te Pd Pd Te Te Pd Pd Te Te Pd Pd Te Te Pd Pd Te Te Pd Pd Te Te Pd Pd Te Te Pd Pd Te", "substrate_atoms": 240, "positions_from_the_learned_potential_A": [[-6.74, 10.98, 7.69], [0.31, 6.83, 7.56], [0.88, 1.27, 7.57], [-6.11, 9.03, 7.65], [-4.04, 9.32, 7.87], [1.64, 5.37, 7.85], [4.83, 7.36, 7.93], [-4.84, 11.33, 7.88], [-7.8, 12.74, 7.73], [-1.62, 7.32, 8.01], [0.82, 4.05, 9.05], [-7.28, 8.19, 9.07], [-7.83, 10.31, 9.21], [-4.99, 13.75, 9.36], [1.43, 2.04, 9.37], [-7.04, 14.06, 9.31], [2.2, 6.37, 9.48], [-1.22, 3.91, 9.67], [-3.48, 9.86, 9.74], [-9.35, 8.08, 9.73], [1.65, 4.88, 10.94], [4.86, 7.3, 10.99], [-6.51, 8.75, 10.97], [-7.59, 12.83, 11.06], [-7.3, 10.77, 11.18], [-1.64, 6.75, 11.16], [-5.27, 11.19, 11.24], [1.9, 2.85, 11.32], [-0.4, 5.02, 11.32], [-4.48, 9.17, 11.41], [-0.67, 7.93, 12.55], [4.06, 6.17, 12.63], [1.9, 5.99, 12.63], [-0.41, 2.16, 12.8], [-1.42, 4.02, 12.87], [-7.1, 8.04, 12.87], [-5.27, 13.92, 12.95], [-9.74, 9.9, 13.12], [-7.58, 10.08, 13.12], [-5.01, 8.14, 13.2], [-1.22, 6.89, 14.37], [-5.27, 11.06, 14.45], [-7.58, 13.25, 14.46], [-0.41, 4.89, 14.52], [1.62, 5.31, 14.61], [-4.06, 9.33, 14.61], [1.9, 3.25, 14.7], [0.82, 7.31, 14.77], [-10.55, 8.76, 14.78], [-7.31, 11.19, 14.86], [3.66, 8.03, 16.03], [-4.46, 12.2, 16.11], [-2.17, 6.26, 16.11], [-7.85, 9.71, 16.28], [4.26, 6.03, 16.35], [1.42, 2.01, 16.35], [-0.67, 2.34, 16.43], [1.62, 7.89, 16.6], [2.17, 5.8, 16.6], [-6.5, 12.06, 16.68], [-4.06, 8.9, 17.84], [2.02, 3.29, 17.93], [-0.82, 4.74, 17.93], [-10.43, 8.8, 18.0], [-1.62, 6.74, 18.09], [-7.31, 10.76, 18.09], [0.41, 7.17, 18.18], [4.74, 6.84, 18.25], [-6.09, 9.03, 18.26], [1.22, 5.17, 18.34], [-6.35, 11.95, 19.51], [1.22, 2.15, 19.58], [-3.78, 10.0, 19.58], [2.43, 6.17, 19.76], [-7.1, 8.04, 19.83], [-1.42, 4.02, 19.83], [-8.11, 9.9, 19.91], [-6.9, 13.92, 20.08], [-1.9, 6.07, 20.08], [0.67, 4.12, 20.16], [-6.9, 10.91, 21.32], [0.41, 7.04, 21.41], [-10.43, 9.24, 21.41], [-6.09, 8.9, 21.48], [-4.06, 9.33, 21.57], [1.62, 5.31, 21.57], [4.74, 7.27, 21.66], [-4.86, 11.33, 21.73], [-7.7, 12.78, 21.74], [-1.62, 7.17, 21.82], [0.8, 4.03, 22.98], [-7.31, 8.19, 23.05], [-7.83, 10.26, 23.07], [-5.0, 13.73, 23.24], [-9.94, 10.04, 23.29], [-7.1, 14.06, 23.29], [2.17, 6.36, 23.35], [-1.2, 3.87, 23.53], [-3.52, 9.82, 23.58], [-9.33, 8.04, 23.63], [1.65, 4.92, 24.81], [4.86, 7.31, 24.87], [-6.44, 8.78, 24.9], [-7.59, 12.82, 24.9], [-7.29, 10.79, 25.08], [-1.64, 6.71, 25.14], [-5.22, 11.19, 25.17], [1.92, 2.84, 25.16], [-0.42, 4.99, 25.23], [-4.38, 9.25, 25.39], [-0.69, 7.93, 26.4], [4.01, 6.26, 26.47], [1.93, 6.06, 26.42], [-0.35, 2.21, 26.66], [-1.4, 4.0, 26.66], [1.47, 8.04, 26.63], [-5.38, 13.7, 26.71], [-9.71, 9.89, 26.86], [-7.65, 10.06, 26.96], [-5.06, 8.13, 27.21], [-3.9, 2.94, 7.69], [-8.21, 6.83, 7.56], [-1.96, 9.31, 7.57], [2.41, 9.03, 7.65], [-1.2, 1.28, 7.87], [-6.88, 5.37, 7.85], [-3.7, 7.36, 7.93], [-2.0, 3.29, 7.88], [-4.96, 4.7, 7.73], [-10.14, 7.32, 8.01], [-2.02, 12.08, 9.05], [1.24, 8.19, 9.07], [0.69, 10.31, 9.21], [-2.15, 5.71, 9.36], [-1.41, 10.08, 9.37], [-4.2, 6.02, 9.31], [-6.32, 6.37, 9.48], [-4.06, 11.95, 9.67], [-0.64, 1.82, 9.74], [-0.83, 8.08, 9.73], [-6.88, 4.88, 10.94], [-3.66, 7.3, 10.99], [2.01, 8.75, 10.97], [-4.75, 4.79, 11.06], [1.22, 10.77, 11.18], [-4.48, 14.79, 11.16], [-2.43, 3.16, 11.24], [-0.94, 10.89, 11.32], [-3.24, 13.06, 11.32], [4.05, 9.17, 11.41], [-9.19, 7.93, 12.55], [-4.46, 6.17, 12.63], [-6.62, 5.99, 12.63], [-3.25, 10.19, 12.8], [-4.26, 12.05, 12.87], [1.42, 8.04, 12.87], [-2.43, 5.88, 12.95], [-1.22, 9.9, 13.12], [0.94, 10.08, 13.12], [3.51, 8.14, 13.2], [-9.74, 6.89, 14.37], [-2.43, 3.02, 14.45], [-4.74, 5.22, 14.46], [-3.25, 12.92, 14.52], [-6.9, 5.31, 14.61], [-1.22, 1.29, 14.61], [-0.94, 11.28, 14.7], [-7.7, 7.31, 14.77], [-2.02, 8.76, 14.78], [-4.46, 3.16, 14.86], [-4.86, 8.03, 16.03], [-1.62, 4.16, 16.11], [-5.01, 14.29, 16.11], [0.67, 9.71, 16.28], [-4.26, 6.03, 16.35], [-1.42, 10.04, 16.35], [-3.51, 10.37, 16.43], [-6.9, 7.89, 16.6], [-6.35, 5.8, 16.6], [-3.66, 4.02, 16.68], [-1.22, 0.86, 17.84], [-0.82, 11.33, 17.93], [-3.66, 12.78, 17.93], [-1.9, 8.8, 18.0], [-4.46, 14.78, 18.09], [1.22, 10.76, 18.09], [-8.11, 7.17, 18.18], [-3.78, 6.84, 18.25], [2.43, 9.03, 18.26], [-7.31, 5.17, 18.34], [-3.51, 3.92, 19.51], [-1.62, 10.19, 19.58], [-0.94, 1.97, 19.58], [-6.09, 6.17, 19.76], [1.42, 8.04, 19.83], [-4.26, 12.05, 19.83], [0.41, 9.9, 19.91], [-4.06, 5.88, 20.08], [-4.74, 14.1, 20.08], [-2.17, 12.15, 20.16], [-4.06, 2.87, 21.32], [-8.11, 7.04, 21.41], [-1.9, 9.24, 21.41], [2.43, 8.9, 21.48], [-1.22, 1.29, 21.57], [-6.9, 5.31, 21.57], [-3.78, 7.27, 21.66], [-2.02, 3.29, 21.73], [-4.86, 4.74, 21.74], [-10.15, 7.17, 21.82], [-2.06, 12.07, 22.96], [1.21, 8.18, 23.05], [0.66, 10.26, 23.02], [-2.18, 5.7, 23.25], [-1.41, 10.04, 23.26], [-4.25, 6.03, 23.28], [-6.34, 6.37, 23.35], [-4.05, 11.93, 23.52], [-0.66, 1.79, 23.55], [-0.85, 8.03, 23.63], [-6.87, 4.93, 24.78], [-3.68, 7.33, 24.95], [2.04, 8.78, 24.83], [-4.74, 4.79, 24.88], [1.24, 10.77, 25.03], [-4.5, 14.79, 25.12], [-2.4, 3.14, 25.15], [-0.93, 10.9, 25.1], [-3.23, 13.06, 25.21], [-1.57, 1.15, 25.39], [-9.25, 8.01, 26.43], [-4.48, 6.16, 26.41], [-6.56, 6.09, 26.4], [-3.19, 10.28, 26.73], [-4.19, 12.11, 26.65], [-7.18, 8.05, 26.63], [-2.6, 5.6, 26.79], [-1.17, 9.8, 26.74], [0.85, 10.09, 26.89], [3.45, 8.11, 27.02], [-1.97, 5.66, 42.84], [0.39, 5.01, 41.56], [-0.53, 7.64, 41.56], [0.88, 9.68, 40.46], [-0.07, 6.33, 39.11], [-1.49, 4.32, 37.9], [-2.44, 7.01, 37.9], [-1.02, 9.01, 36.64], [-1.97, 5.67, 35.45], [0.41, 5.01, 34.2], [-0.54, 7.68, 34.17], [0.9, 9.72, 33.01], [-0.02, 6.36, 31.71], [-1.51, 4.38, 30.53], [-2.41, 7.08, 30.58], [-0.98, 9.07, 29.53], [-7.65, 9.68, 42.84], [-5.29, 9.03, 41.56], [-6.22, 11.66, 41.56], [-4.81, 13.7, 40.46], [-5.75, 10.35, 39.11], [-7.17, 8.33, 37.9], [-8.12, 11.03, 37.9], [-6.7, 13.03, 36.64], [-7.65, 9.69, 35.45], [-5.32, 9.02, 34.18], [-6.22, 11.69, 34.19], [-4.81, 13.68, 32.95], [-5.84, 10.35, 31.61], [-7.21, 8.32, 30.35], [-8.18, 11.04, 30.49], [-6.79, 13.03, 29.25], [1.82, 7.0, 42.84], [4.18, 6.35, 41.56], [3.25, 8.98, 41.56], [-1.02, 2.98, 40.46], [3.72, 7.67, 39.11], [2.3, 5.66, 37.9], [1.35, 8.35, 37.9], [-2.91, 2.32, 36.64], [1.82, 7.01, 35.45], [4.19, 6.35, 34.19], [3.26, 9.01, 34.19], [-1.02, 3.0, 32.97], [3.79, 7.69, 31.6], [2.31, 5.68, 30.55], [1.44, 8.41, 30.51], [-2.87, 2.43, 29.25], [-3.86, 11.02, 42.84], [-1.5, 10.37, 41.56], [-2.43, 13.0, 41.56], [-6.7, 7.0, 40.46], [-1.96, 11.69, 39.11], [-3.38, 9.67, 37.9], [-4.34, 12.37, 37.9], [-8.6, 6.34, 36.64], [-3.86, 11.02, 35.45], [-1.49, 10.37, 34.2], [-2.43, 13.03, 34.16], [-6.71, 7.01, 32.92], [-2.0, 11.73, 31.62], [-3.43, 9.69, 30.55], [-4.39, 12.31, 30.39], [-8.65, 6.2, 29.13], [-0.07, 0.31, 42.84], [-9.08, 7.69, 41.56], [1.36, 2.29, 41.56], [2.77, 4.32, 40.46], [-9.54, 9.01, 39.11], [-5.28, 15.03, 37.9], [-0.55, 1.65, 37.9], [0.87, 3.66, 36.64], [-0.07, 0.31, 35.45], [-9.08, 7.68, 34.16], [1.35, 2.31, 34.19], [2.77, 4.32, 32.98], [-9.55, 8.96, 31.59], [-5.25, 15.0, 30.44], [-0.53, 1.72, 30.49], [0.85, 3.78, 29.21], [-5.75, 4.32, 42.84], [-3.4, 3.67, 41.56], [-4.32, 6.3, 41.56], [-2.91, 8.34, 40.46], [-3.86, 4.99, 39.11], [0.4, 11.01, 37.9], [-6.23, 5.67, 37.9], [-4.81, 7.68, 36.64], [-5.75, 4.33, 35.45], [-3.37, 3.68, 34.23], [-4.35, 6.34, 34.18], [-2.94, 8.38, 33.0], [-3.88, 5.09, 31.62], [0.46, 11.07, 30.6], [-6.3, 5.69, 30.42], [-4.81, 7.76, 29.24]], "relaxed_positions_A": [[-6.74, 10.98, 7.69], [0.31, 6.83, 7.56], [0.88, 1.27, 7.57], [-6.11, 9.03, 7.65], [-4.04, 9.32, 7.87], [1.64, 5.37, 7.85], [4.83, 7.36, 7.93], [-4.84, 11.33, 7.88], [-7.8, 12.74, 7.73], [-1.62, 7.32, 8.01], [0.82, 4.05, 9.05], [-7.28, 8.19, 9.07], [-7.83, 10.31, 9.21], [-4.99, 13.75, 9.36], [1.43, 2.04, 9.37], [-7.04, 14.06, 9.31], [2.2, 6.37, 9.48], [-1.22, 3.91, 9.67], [-3.48, 9.86, 9.74], [-9.35, 8.08, 9.73], [1.65, 4.88, 10.94], [4.86, 7.3, 10.99], [-6.51, 8.75, 10.97], [-7.59, 12.83, 11.06], [-7.3, 10.77, 11.18], [-1.64, 6.75, 11.16], [-5.27, 11.19, 11.24], [1.9, 2.85, 11.32], [-0.4, 5.02, 11.32], [-4.48, 9.17, 11.41], [-0.67, 7.93, 12.55], [4.06, 6.17, 12.63], [1.9, 5.99, 12.63], [-0.41, 2.16, 12.8], [-1.42, 4.02, 12.87], [-7.1, 8.04, 12.87], [-5.27, 13.92, 12.95], [-9.74, 9.9, 13.12], [-7.58, 10.08, 13.12], [-5.01, 8.14, 13.2], [-1.22, 6.89, 14.37], [-5.27, 11.06, 14.45], [-7.58, 13.25, 14.46], [-0.41, 4.89, 14.52], [1.62, 5.31, 14.61], [-4.06, 9.33, 14.61], [1.9, 3.25, 14.7], [0.82, 7.31, 14.77], [-10.55, 8.76, 14.78], [-7.31, 11.19, 14.86], [3.66, 8.03, 16.03], [-4.46, 12.2, 16.11], [-2.17, 6.26, 16.11], [-7.85, 9.71, 16.28], [4.26, 6.03, 16.35], [1.42, 2.01, 16.35], [-0.67, 2.34, 16.43], [1.62, 7.89, 16.6], [2.17, 5.8, 16.6], [-6.5, 12.06, 16.68], [-4.06, 8.9, 17.84], [2.02, 3.29, 17.93], [-0.82, 4.74, 17.93], [-10.43, 8.8, 18.0], [-1.62, 6.74, 18.09], [-7.31, 10.76, 18.09], [0.41, 7.17, 18.18], [4.74, 6.84, 18.25], [-6.09, 9.03, 18.26], [1.22, 5.17, 18.34], [-6.35, 11.95, 19.51], [1.22, 2.15, 19.58], [-3.78, 10.0, 19.58], [2.43, 6.17, 19.76], [-7.1, 8.04, 19.83], [-1.42, 4.02, 19.83], [-8.11, 9.9, 19.91], [-6.9, 13.92, 20.08], [-1.9, 6.07, 20.08], [0.67, 4.12, 20.16], [-6.9, 10.91, 21.32], [0.41, 7.04, 21.41], [-10.43, 9.24, 21.41], [-6.09, 8.9, 21.48], [-4.06, 9.33, 21.57], [1.62, 5.31, 21.57], [4.74, 7.27, 21.66], [-4.86, 11.33, 21.73], [-7.7, 12.78, 21.74], [-1.62, 7.17, 21.82], [0.81, 4.02, 22.98], [-7.31, 8.19, 23.05], [-7.83, 10.26, 23.07], [-5.01, 13.73, 23.25], [-9.94, 10.04, 23.29], [-7.1, 14.06, 23.3], [2.17, 6.37, 23.36], [-1.2, 3.86, 23.53], [-3.51, 9.81, 23.58], [-9.34, 8.03, 23.63], [1.66, 4.92, 24.81], [4.85, 7.32, 24.89], [-6.45, 8.77, 24.91], [-7.59, 12.82, 24.9], [-7.3, 10.79, 25.08], [-1.64, 6.71, 25.13], [-5.23, 11.19, 25.16], [1.92, 2.83, 25.16], [-0.42, 5.0, 25.23], [-4.39, 9.25, 25.38], [-0.7, 7.95, 26.39], [4.01, 6.26, 26.47], [1.93, 6.06, 26.42], [-0.35, 2.22, 26.67], [-1.39, 4.01, 26.65], [1.46, 8.04, 26.65], [-5.39, 13.68, 26.72], [-9.7, 9.88, 26.87], [-7.65, 10.06, 26.98], [-5.06, 8.1, 27.25], [-3.9, 2.94, 7.69], [-8.21, 6.83, 7.56], [-1.96, 9.31, 7.57], [2.41, 9.03, 7.65], [-1.2, 1.28, 7.87], [-6.88, 5.37, 7.85], [-3.7, 7.36, 7.93], [-2.0, 3.29, 7.88], [-4.96, 4.7, 7.73], [-10.14, 7.32, 8.01], [-2.02, 12.08, 9.05], [1.24, 8.19, 9.07], [0.69, 10.31, 9.21], [-2.15, 5.71, 9.36], [-1.41, 10.08, 9.37], [-4.2, 6.02, 9.31], [-6.32, 6.37, 9.48], [-4.06, 11.95, 9.67], [-0.64, 1.82, 9.74], [-0.83, 8.08, 9.73], [-6.88, 4.88, 10.94], [-3.66, 7.3, 10.99], [2.01, 8.75, 10.97], [-4.75, 4.79, 11.06], [1.22, 10.77, 11.18], [-4.48, 14.79, 11.16], [-2.43, 3.16, 11.24], [-0.94, 10.89, 11.32], [-3.24, 13.06, 11.32], [4.05, 9.17, 11.41], [-9.19, 7.93, 12.55], [-4.46, 6.17, 12.63], [-6.62, 5.99, 12.63], [-3.25, 10.19, 12.8], [-4.26, 12.05, 12.87], [1.42, 8.04, 12.87], [-2.43, 5.88, 12.95], [-1.22, 9.9, 13.12], [0.94, 10.08, 13.12], [3.51, 8.14, 13.2], [-9.74, 6.89, 14.37], [-2.43, 3.02, 14.45], [-4.74, 5.22, 14.46], [-3.25, 12.92, 14.52], [-6.9, 5.31, 14.61], [-1.22, 1.29, 14.61], [-0.94, 11.28, 14.7], [-7.7, 7.31, 14.77], [-2.02, 8.76, 14.78], [-4.46, 3.16, 14.86], [-4.86, 8.03, 16.03], [-1.62, 4.16, 16.11], [-5.01, 14.29, 16.11], [0.67, 9.71, 16.28], [-4.26, 6.03, 16.35], [-1.42, 10.04, 16.35], [-3.51, 10.37, 16.43], [-6.9, 7.89, 16.6], [-6.35, 5.8, 16.6], [-3.66, 4.02, 16.68], [-1.22, 0.86, 17.84], [-0.82, 11.33, 17.93], [-3.66, 12.78, 17.93], [-1.9, 8.8, 18.0], [-4.46, 14.78, 18.09], [1.22, 10.76, 18.09], [-8.11, 7.17, 18.18], [-3.78, 6.84, 18.25], [2.43, 9.03, 18.26], [-7.31, 5.17, 18.34], [-3.51, 3.92, 19.51], [-1.62, 10.19, 19.58], [-0.94, 1.97, 19.58], [-6.09, 6.17, 19.76], [1.42, 8.04, 19.83], [-4.26, 12.05, 19.83], [0.41, 9.9, 19.91], [-4.06, 5.88, 20.08], [-4.74, 14.1, 20.08], [-2.17, 12.15, 20.16], [-4.06, 2.87, 21.32], [-8.11, 7.04, 21.41], [-1.9, 9.24, 21.41], [2.43, 8.9, 21.48], [-1.22, 1.29, 21.57], [-6.9, 5.31, 21.57], [-3.78, 7.27, 21.66], [-2.02, 3.29, 21.73], [-4.86, 4.74, 21.74], [-10.15, 7.17, 21.82], [-2.05, 12.07, 22.96], [1.21, 8.18, 23.05], [0.66, 10.26, 23.03], [-2.18, 5.7, 23.25], [-1.41, 10.04, 23.26], [-4.25, 6.03, 23.27], [-6.34, 6.37, 23.35], [-4.05, 11.92, 23.52], [-0.66, 1.79, 23.56], [-0.85, 8.03, 23.63], [-6.87, 4.93, 24.78], [-3.7, 7.32, 24.95], [2.03, 8.78, 24.85], [-4.74, 4.78, 24.88], [1.23, 10.76, 25.03], [-4.51, 14.78, 25.12], [-2.4, 3.14, 25.15], [-0.93, 10.89, 25.11], [-3.24, 13.05, 25.22], [-1.58, 1.15, 25.4], [-9.25, 8.0, 26.43], [-4.48, 6.14, 26.41], [-6.57, 6.09, 26.41], [-3.2, 10.27, 26.72], [-4.21, 12.09, 26.64], [-7.19, 8.05, 26.64], [-2.61, 5.59, 26.79], [-1.17, 9.81, 26.76], [0.85, 10.08, 26.92], [3.44, 8.12, 27.05], [-1.96, 5.69, 42.85], [0.39, 5.04, 41.57], [-0.53, 7.67, 41.57], [0.88, 9.7, 40.47], [-0.07, 6.36, 39.12], [-1.49, 4.34, 37.91], [-2.44, 7.03, 37.91], [-1.02, 9.04, 36.66], [-1.97, 5.69, 35.46], [0.41, 5.03, 34.18], [-0.55, 7.69, 34.16], [0.89, 9.73, 33.03], [-0.03, 6.37, 31.72], [-1.52, 4.37, 30.55], [-2.43, 7.07, 30.58], [-0.96, 9.04, 29.56], [-7.65, 9.71, 42.85], [-5.29, 9.06, 41.57], [-6.22, 11.69, 41.57], [-4.8, 13.72, 40.47], [-5.75, 10.37, 39.12], [-7.17, 8.36, 37.91], [-8.12, 11.05, 37.91], [-6.7, 13.06, 36.66], [-7.65, 9.71, 35.46], [-5.3, 9.05, 34.2], [-6.23, 11.72, 34.2], [-4.81, 13.71, 32.98], [-5.8, 10.36, 31.67], [-7.23, 8.35, 30.42], [-8.16, 11.04, 30.54], [-6.75, 13.02, 29.32], [1.82, 7.03, 42.85], [4.18, 6.38, 41.57], [3.25, 9.01, 41.57], [-1.02, 3.01, 40.47], [3.72, 7.69, 39.12], [2.3, 5.68, 37.91], [1.35, 8.37, 37.91], [-2.91, 2.34, 36.66], [1.82, 7.03, 35.46], [4.19, 6.37, 34.19], [3.26, 9.04, 34.2], [-1.02, 3.02, 32.98], [3.78, 7.71, 31.65], [2.32, 5.7, 30.58], [1.45, 8.41, 30.56], [-2.89, 2.4, 29.29], [-3.86, 11.04, 42.85], [-1.5, 10.39, 41.57], [-2.43, 13.03, 41.57], [-6.7, 7.02, 40.47], [-1.96, 11.71, 39.12], [-3.38, 9.7, 37.91], [-4.34, 12.39, 37.91], [-8.6, 6.36, 36.66], [-3.86, 11.05, 35.46], [-1.49, 10.4, 34.18], [-2.43, 13.06, 34.15], [-6.7, 7.05, 32.94], [-1.97, 11.77, 31.67], [-3.38, 9.73, 30.6], [-4.37, 12.36, 30.5], [-8.63, 6.25, 29.2], [-0.07, 0.33, 42.85], [-9.08, 7.72, 41.57], [1.36, 2.31, 41.57], [2.77, 4.35, 40.47], [-9.54, 9.03, 39.12], [-5.28, 15.06, 37.91], [-0.55, 1.68, 37.91], [0.87, 3.68, 36.66], [-0.07, 0.34, 35.46], [-9.08, 7.71, 34.16], [1.34, 2.33, 34.19], [2.77, 4.34, 32.99], [-9.55, 9.0, 31.64], [-5.27, 15.05, 30.48], [-0.53, 1.71, 30.51], [0.86, 3.79, 29.27], [-5.75, 4.35, 42.85], [-3.4, 3.7, 41.57], [-4.32, 6.33, 41.57], [-2.91, 8.36, 40.47], [-3.86, 5.02, 39.12], [0.41, 11.04, 37.91], [-6.23, 5.69, 37.91], [-4.81, 7.7, 36.66], [-5.75, 4.35, 35.46], [-3.38, 3.69, 34.22], [-4.36, 6.35, 34.21], [-2.94, 8.39, 32.99], [-3.88, 5.1, 31.66], [0.45, 11.1, 30.62], [-6.28, 5.72, 30.46], [-4.84, 7.86, 29.25]], "largest_force_eV_per_A": 0.065}, "run_times": ["structure search with the learned potential PET-MAD and D3 (336 atoms): 779 s on 16 vCPUs (AMD EPYC).", "r²SCAN+rVV10 potentials and edges of a bulk crystal in our DFT code (40 atoms): 10 s on 16 vCPUs (Intel Xeon).", "HSE06 band edges of a bulk crystal in our DFT code (40 atoms): 41 s on 60 vCPUs (AMD EPYC).", "r²SCAN+rVV10 relaxation of a slab in our DFT code, 6 runs (96 to 336 atoms): 165 to 3,975 s each on 16 vCPUs (Intel Xeon).", "r²SCAN+rVV10 single point of a slab in our DFT code, 2 runs (336 atoms): 352 to 484 s each on 60 vCPUs (Intel Xeon).", "r²SCAN+rVV10 single point of a slab in our DFT code, 3 runs (96 to 240 atoms): 212 to 543 s each on 16 vCPUs (Intel Xeon)."]}